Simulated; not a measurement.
{"formula": "Y2Pt5Cu5", "space_group": "Pmmm", "property": "plasma frequency and Fermi velocity", "method": {"name": "r²SCAN", "program": "The DFT code and BoltzTraP2 26.3.1", "known_error": "In our tests on 28 metals, its plasma frequencies missed the measured ones by 13% in the median and were mostly too high, most of all in the magnets Fe and FeSn, at 1.7 and 2.6 times the measured."}, "notes": ["BoltzTraP2 interpolated the bands from 1188 irreducible k-points. The sums over the Fermi surface are at 300 K, without spin–orbit coupling. The plasma frequency is Drude's, unscreened. All electrons are taken to have one mean free path λ, which isn't calculated. Correlations that make electrons heavier are left out."], "structure": {"cell": {"a": 4.039, "b": 5.422, "c": 8.907}, "sites": [["Y", "1a", 0, 0, 0], ["Y", "1g", 0, 0.5, 0.5], ["Pt", "1d", 0.5, 0, 0.5], ["Pt", "4v", 0.5, 0.2498, 0.2394], ["Cu", "1f", 0.5, 0.5, 0], ["Cu", "2q", 0, 0, 0.3295], ["Cu", "2r", 0, 0.5, 0.1546]], "relaxed_in": "r²SCAN", "starting_structure": "a guess, made by putting other elements into another crystal's structure, and relaxing or resizing it with learned potentials"}, "values": {"plasma_frequency_eV": 4.12, "rms_fermi_velocity_1e5_m_per_s": 5.24, "resistivity_times_mean_free_path_1e-16_ohm_m2": 16.0, "lowest_plasma_frequency_eV": 3.5, "highest_plasma_frequency_eV": 5.11, "resistivity_times_mean_free_path_along_best_axis_1e-16_ohm_m2": 11.1, "resistivity_times_mean_free_path_along_worst_axis_1e-16_ohm_m2": 20.7}, "ground_state": {"method": "r²SCAN", "program": "dft", "energy_above_hull_meV_per_atom": 36, "magnetic_order": "none"}, "notes_on_the_results": {"notes": ["The plasma frequency is 5.11 eV along a, 3.53 along c and 3.50 along b, with a root mean square of 4.12. On their own k-mesh, these sums have 0.38 states per eV and atom at the Fermi level.", "The resistivity times λ is 11.1 × 10⁻¹⁶ Ω m² along a, 20.6 along c and 20.7 along b, with a harmonic mean of 16.0."]}, "run_times": {"this_property": ["r²SCAN single point with band energies, 8 runs (12 atoms, 210 k-points): from 14 s (bands at 80 k-points) to 47 s (bands at 320 k-points) on 16 vCPUs (Intel Xeon), summing to 4.4 min.", "BoltzTraP2, band interpolation and Boltzmann transport, 4 runs (12 atoms, 9 bands): from 4 s (80 irreducible k-points) to 10 s (1,188 irreducible k-points) on 4 vCPUs (AMD EPYC), summing to 25 s.", "Together these used 72 vCPU-minutes."]}}